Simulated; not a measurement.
{"reaction": "IrF6 + CH3CH(CH3)OH → Ir(CH3CH(CH3)O)F5 + HF", "what": "Protolysis in the gas: the CH3CH(CH3)O of CH3CH(CH3)OH takes the place of F on Ir, and that leaves with its H.", "abbreviations": {"CH3CH(CH3)O": "isopropoxide"}, "about": "One reaction of two uncharged molecules in the gas. The first is a precursor for atomic layer or chemical vapour deposition, a fragment of one or the product of its earlier exchanges, and the other a co-reactant, etchant, by-product or radical that it may meet. Such reactions run where doses overlap, and are only analogues of those on a surface. The reaction was listed by rule, so the same pair may react faster in another way, and its molecules may never have been made. Each is taken as a monomer, though some, such as BH3 and many of Al's, dimerise. Formulas show which atoms are joined, and no multiple bonds.", "method": {"program": "PySCF 2.15.1, in Gaussian basis sets with density fitting. Elements beyond Kr have scalar-relativistic core potentials, and lighter ones no relativity.", "search": "The learned potential OrbMol-v2 searched each molecule's shapes, conformers and spins. It sought the path from random guesses with the bonds half made, and by drawing the free molecules together, and followed each saddle down on both sides. Isomers of one complex are taken to interconvert freely.", "structures": "The lowest few forms of each molecule and the lowest path's saddles were relaxed in ωB97X-D3(BJ), in def2-TZVP with def2-SVP on C and H. So were that path's intermediates, and the reactants' complex and the deepest one where the potential binds them by over 34 kJ/mol, in one whole spin. That functional also gave the harmonic vibrations (by finite differences), the dipoles, the Mayer bond orders and the Hirshfeld charges, whose free atoms are spherical, spin-restricted Hartree–Fock ones.", "energies": "Single points on those structures in def2-TZVPD, with no counterpoise correction. ωB97M-V is the main method, and each molecule has the spin that is lowest in it. Open shells are unrestricted, and so is a singlet saddle, pair's complex or molecule with a partly filled d shell, where ωB97X-D3(BJ) finds that lower. Those states were tested for stability only in that functional, from which the others start. The d⁰ molecules of Cr, Ru and Os were tested too, unless a doubt says otherwise, but are taken as open shells only where all four functionals prefer that by 8 kJ/mol or more, since exact exchange favours it. Other singlet molecules are restricted and untested. r²SCAN has no exact exchange, and usually puts barriers too low. Spin–orbit coupling is left out, but for the levels of free O, OH and halogen atoms, which are from separate first-order PBE0 runs in our DFT code.", "thermal_terms": "Ideal gases at 1 bar, of rigid rotors with unscaled harmonic vibrations, each in one conformer. The entropy of modes under about 100 cm⁻¹ is damped by Grimme's formula. All the methods share these terms.", "rates": "Transition-state theory from the free reactants over each saddle, with Eckart's tunnelling. That is in series with their meeting, as hard spheres 5 Å across, and with the products' parting, by detailed balance with such a meeting (or for a single product, with its falling apart at kT/h). They're forward rates, in the limit of high pressure, with any complex in a steady state. An error of 10 kJ/mol changes one eightfold at 300 °C. The shared entropies' error can be tenfold too, and isn't in the spread."}, "known_errors": ["Against measurements on small molecules, ωB97M-V missed three of our five marks. Its reaction enthalpies are off by 7 kJ/mol on average (8%) in 27 cases with no transition metal, which passed, and by 20 (24%) in 14 with one, which missed. Its 16 rates of abstraction are off threefold on average, which passed. Its 12 other rates are off twentyfold, and their changes between like cases by 106%, which missed. The worst are its only two of transition metals: Ti(NMe2)4 with NH3 is ten million times too slow, for no known reason, and Fe(CO)4 with H2, which changes spin, 20,000 times too fast. Its 20 activation energies are off by 7 kJ/mol (42%), which missed. In that order CCSD(T), which lacks that Ti case, is off by 6%, 16%, elevenfold, eightfold and 21%. Four more cases have no calculated rate. Nearly all the rates are of silanes and germanes, and none is of Mo, W, Ru, Rh or Ir, nor of an exchange between centres, a silylation, an addition to an oxo or a transfer of O.", "In 47 random cases with a rate, most of them small, a separate search from other random starts gave one over ten times higher in 1 (2%), by 300,000 times, and over ten times lower in 2.", "DFT refines only the potential's lowest saddle for a stage, unless that fails. "], "molecules": {"IrF6": {"spin": "quartet", "reacting_bonds": ["Ir–F 1.83 Å, order 0.96"], "charges_e": ["Ir +0.87"], "dipole_D": 0.0, "symmetry_number": 24}, "CH3CH(CH3)OH": {"spin": "singlet", "reacting_bonds": ["H–O 0.96 Å, order 0.98"], "dipole_D": 1.7, "symmetry_number": 1}, "Ir(CH3CH(CH3)O)F5": {"spin": "quartet", "other_spins_over_it_kJ_mol": {"doublet, as one determinant that mixes spins (⟨S²⟩ is 1.76 in ωB97M-V), so the pure spin's gap can be far from this": {"ωB97M-V": 32.8, "PW6B95-D3(BJ)": 32.4, "PBE0-D3(BJ)": 35.9, "r²SCAN-D4": 40.4}}, "reacting_bonds": ["Ir–O 1.84 Å, order 1.16"], "charges_e": ["Ir +0.80"], "dipole_D": 5.83, "symmetry_number": 1}, "HF": {"spin": "singlet", "reacting_bonds": ["H–F 0.93 Å, order 0.97"], "dipole_D": 1.9, "symmetry_number": 1}}, "reaction_enthalpy_at_298_K_kJ_mol": {"ωB97M-V": -66.9, "PW6B95-D3(BJ)": -74.7, "PBE0-D3(BJ)": -69.4, "r²SCAN-D4": -62.8, "range": "11.9 kJ/mol, 17% of their mean size", "signs": "agree"}, "of_which_zero_point_kJ_mol": -8.0, "reaction_entropy_at_298_K_J_mol_K": -9.4, "ωB97M-V_reaction_free_energy_at_1_bar_kJ_mol": {"100 °C": -62.8, "200 °C": -61.1, "300 °C": -59.5, "400 °C": -58.0}, "paths": [{"whole_spin": "quartet", "tries": 240, "path": "The lowest found. A lower one may exist.", "stages": [{"imaginary_mode_cm-1": "148i", "enthalpy_over_the_free_reactants_at_298_K_kJ_mol": {"ωB97M-V": 70.6, "PW6B95-D3(BJ)": 81.0, "PBE0-D3(BJ)": 100.6, "r²SCAN-D4": 125.6, "range": "55.0 kJ/mol, 58% of their mean size", "signs": "agree"}, "of_which_zero_point_kJ_mol": -7.8, "entropy_at_298_K_J_mol_K": -135.7, "parting": ["Ir–F 2.47 Å, order 0.19", "H–O 1.76 Å, order 0.05"], "forming": ["Ir–O 2.62 Å, order 0.13", "H–F 0.94 Å, order 0.90"], "charge_on_the_first_reactants_atoms_e": -0.38, "spin_on_them": 1.98, "structure_Å": "Ir 0.00 0.00 0.00; F -1.59 0.78 -0.64; F 0.12 1.30 1.32; F 1.55 -0.79 0.66; F -0.13 -1.32 -1.32; F 1.89 1.49 -0.57; F -1.02 -1.05 1.10; C 0.05 0.35 -4.71; H 0.53 -0.64 -4.60; H 0.80 1.07 -5.07; H -0.75 0.27 -5.46; C -0.54 0.79 -3.38; H -1.32 0.10 -3.01; C -1.17 2.22 -3.45; H -0.43 2.95 -3.80; H -1.58 2.51 -2.48; H -1.99 2.16 -4.18; O 0.44 0.92 -2.41; H 1.82 1.54 -1.51"}]}], "rates": {"°C": [100, 200, 300, 400], "log10_rate_constant_cm3_per_molecule_and_s": {"ωB97M-V": [-23.5, -21.3, -19.9, -18.8], "PW6B95-D3(BJ)": [-25.0, -22.5, -20.8, -19.6], "PBE0-D3(BJ)": [-27.7, -24.6, -22.6, -21.1], "r²SCAN-D4": [-31.2, -27.4, -24.9, -23.1], "range": [7.7, 6.1, 5.0, 4.3]}, "ωB97M-V_log10_chance_per_collision": [-14.0, -11.9, -10.5, -9.4], "ωB97M-V_limited_at_300_°C_by": "a saddle", "ωB97M-V_tunnelling_factor_at_the_highest_saddle": [1.0, 1.0, 1.0, 1.0]}, "doubts": ["An open 5d shell has strong spin–orbit coupling, which is left out, and can move these energies by tens of kJ/mol."], "run_times": ["search over shapes, conformers and spins, with the learned potential OrbMol-v2, 4 runs (2 to 17 atoms): 12 to 97 s each on 4 vCPUs (AMD EPYC, Intel Xeon).", "ωB97X-D3(BJ) relaxations and vibrations, and single points in four functionals, in PySCF, 2 runs (7 to 17 atoms): 3,245 to 5,814 s each on 16 vCPUs (AMD EPYC, Intel Xeon).", "ωB97X-D3(BJ) relaxations and vibrations, and single points in four functionals, in PySCF, 2 runs (2 to 12 atoms): 10 to 201 s each on 4 vCPUs (AMD EPYC).", "search for a reaction's path, with the learned potential OrbMol-v2, 2 runs (19 atoms): 490 to 845 s each on 16 vCPUs (AMD EPYC, Intel Xeon).", "ωB97X-D3(BJ) saddle search and vibrations, and single points in four functionals, in PySCF (19 atoms): 2,819 s on 16 vCPUs (AMD EPYC).", "ωB97X-D3(BJ) relaxation of a complex, in PySCF (19 atoms): 4,291 s on 16 vCPUs (Intel Xeon)."]}